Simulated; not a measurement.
{"formula": "FrLa2AgS4", "space_group": "Cmcm", "property": "band gap", "method": {"name": "HSE06, without phonons or spin–orbit coupling, but for the values that name the coupling", "program": "dft", "known_error": "In our tests on 80 compounds of Cu or Ag, HSE06 missed the measured gap by 0.35 eV on average, and was usually too narrow."}, "notes": ["HSE06's band edges were sought on its k-mesh, at points where the ground state's bands lie at or near their edges, and where its own levels pointed to a narrower gap. So a place that symmetry doesn't fix is usually taken from those bands, and is only rough.", "The change that spin–orbit coupling makes to the gap is from HSE06 made self-consistent with it.", "Coordinates of k are in the reciprocal axes of the conventional cell.", "The remaining notes are on the crystal's structure and ground state.", "Nearly all the compounds of Fr from which the hull is built are copies of like elements' compounds, so a missing competing phase is likelier than usual."], "values": {"band_gap_eV": 2.32, "gap_type": "indirect, but nearly direct", "valence_top_at": "near k = (0, 1, 0.33)", "conduction_bottom_at": "zone-boundary point k = (0, 1, 0)", "least_direct_gap_eV": 2.33, "least_direct_gap_at": "zone-boundary point k = (0, 1, 0)", "band_gap_with_spin_orbit_eV": 2.3, "gap_type_with_spin_orbit": "direct, or nearly so", "least_direct_gap_with_spin_orbit_eV": 2.3}, "structure": {"cell": {"a": 4.282, "b": 14.565, "c": 14.63}, "sites": [["Fr", "4c", 0, 0.1101, 0.25], ["Ag", "4c", 0, 0.8333, 0.25], ["La", "8f", 0, 0.3674, 0.0617], ["S", "4a", 0, 0, 0], ["S", "4c", 0, 0.4258, 0.25], ["S", "8f", 0, 0.2573, 0.6016]], "relaxed_in": "r²SCAN+rVV10", "starting_structure": "a guess, made by putting other elements into another crystal's structure, with its cell estimated from like compounds, by learned potentials and a fit to DFT's volumes"}, "ground_state": {"method": "r²SCAN+rVV10", "program": "dft", "energy_above_hull_meV_per_atom": 0, "band_gap_eV": 1.76, "band_gap_with_spin_orbit_eV": 1.74, "magnetic_order": "none"}, "notes_on_the_results": {"notes": ["At their nearest, the two edges' k-points lie 0.14 Å⁻¹ apart."]}, "run_times": {"this_property": ["HSE06 single point with band energies, 2 runs (16 atoms): 22 s (12 k-points, bands at 1 k-point) and 35 s (24 k-points, bands at 3 k-points) on 32 vCPUs (Intel Xeon).", "HSE06+SOC single point with band energies (16 atoms, 12 k-points, bands at 1 k-point): 13 min on 32 vCPUs (Intel Xeon).", "Together these used 7.6 vCPU-hours."]}}